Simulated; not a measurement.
{"formula": "HfTa3Mn8", "space_group": "P3m1", "property": "magnetic ground state among collinear orders", "method": {"name": "r²SCAN", "program": "dft", "known_error": "On metals of V to Ni other than oxides and halides in our tests, it told rightly whether a magnet has a net moment or is an antiferromagnet in 82 of 96, made strong magnets' net moments 14% too large on average, and gave moments to 13 of 22 that have no magnetic order. Its competing phases and elements may have used any of our builds. Put on one zero, their energies agreed within 0.13 meV per atom in nine of ten, but about one magnetic run in fifty ended in another state."}, "notes": ["The moments are spins alone, and a site's is that within a sphere whose radius is about 0.4 of its atom's shortest bond.", "A label such as Ta1 counts that element's sites, in the structure's order.", "The values with spin–orbit coupling rest on a further run, with no atom moved and the spins started along c. All the others leave it out.", "The polarisation is averaged over about 0.1 eV.", "Moments that are too large can reverse the polarisation's sign, as they do in iron.", "In our tests r²SCAN made most magnetic metals' net moments too large, a few by over half. A weak moment can be several times too large, and even a large one may not be real."], "caution": "Some of these results are doubtful; see the notes after them.", "values": {"magnetic_order": "ferrimagnetic", "kind_of_order_is_decided_in_this_method": false, "net_moment_μB_per_formula_unit": 5.24, "magnetisation_T": 0.35, "site_moments_μB": {"Hf": -0.2, "Ta1": -0.26, "Ta2": -0.17, "Ta3": -0.25, "Mn1": 2.85, "Mn2": 2.88, "Mn3": [2.79, -2.66], "Mn4": [2.87, -2.51]}, "spin_polarisation_at_fermi_level_percent": 22, "with_spin_orbit": {"sizes_of_spin_moments_μB": {"Hf": 0.2, "Ta": 0.22, "Mn": {"from": 2.52, "to": 2.87}}, "net_spin_moment_μB_per_formula_unit": 5.21}, "without_it_on_the_same_k_points": {"sizes_of_spin_moments_μB": {"Hf": 0.2, "Ta": 0.23, "Mn": {"from": 2.52, "to": 2.87}}, "net_spin_moment_μB_per_formula_unit": 5.2}, "list_of_orders": [{"order": "spins opposed in all of the Mn1–Mn4 pairs at 2.45 Å, all of the Mn1–Mn3 pairs at 2.45 Å and all of the Mn2–Mn4 pairs at 2.47 Å", "energy_meV_per_magnetic_atom": 0}, {"order": "spins opposed in all of the Mn1–Mn4 pairs at 2.45 Å, none of the Mn1–Mn3 pairs at 2.45 Å and all of the Mn2–Mn4 pairs at 2.47 Å", "energy_meV_per_magnetic_atom": 13.3}, {"order": "spins opposed in 2/3 of the Mn1–Mn4 pairs at 2.45 Å, all of the Mn1–Mn3 pairs at 2.45 Å and 2/3 of the Mn2–Mn4 pairs at 2.47 Å", "energy_meV_per_magnetic_atom": 16.4}, {"order": "the ground state's order (spins opposed in 2/3 of the Mn1–Mn4 pairs at 2.45 Å, 1/3 of the Mn1–Mn3 pairs at 2.45 Å and 2/3 of the Mn2–Mn4 pairs at 2.47 Å)", "energy_meV_per_magnetic_atom": 31}]}, "structure": {"cell": {"a": 4.984, "c": 8.115}, "sites": [["Hf", "1a", 0, 0, 0], ["Ta", "1a", 0, 0, 0.3771], ["Ta", "1b", "1/3", "2/3", 0.5022], ["Ta", "1b", "1/3", "2/3", 0.8655], ["Mn", "1c", "2/3", "1/3", 0.4389], ["Mn", "1c", "2/3", "1/3", 0.9335], ["Mn", "3d", 0.4957, 0.5043, 0.1893], ["Mn", "3d", 0.8381, 0.1619, 0.6842]], "relaxed_in": "r²SCAN", "starting_structure": "a guess, made by putting other elements into another crystal's structure, and relaxing or resizing it with learned potentials"}, "ground_state": {"method": "r²SCAN", "program": "dft", "energy_above_hull_meV_per_atom": 36}, "notes_on_the_results": {"notes": ["By their coarse meshes of k-points, the list's energies can be several meV off.", "The magnetic order is undecided, since the runs disagree on how the lowest states rank. One of them has opposed spins and no net moment, and the values are for another. Spins are opposed in 2/3 of the Mn4–Mn4 pairs at 2.42 Å and in 2/3 of the Mn3–Mn3 pairs at 2.43 Å.", "This is the lowest state found from 56 collinear starts. The list's distances and energies, per Mn, are from rougher runs with fewer k-points, on the structure relaxed from parallel spins. With the two compared states relaxed and with the full k-points, this state lies 21 meV per Mn below the state that parallel spins led to. The order that is lowest in the list ends 21 meV per Mn above this one. Some spins of a parallel start turned over by themselves, so there is no relaxed parallel state to compare with. The list leaves out further states, from +17.8 up.", "In its magnetic order, a distortion strains the crystal by up to 0.9% and shifts atoms by up to 0.08 Å, which is averaged out in the structure that is given."]}}